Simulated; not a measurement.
{"series": "The size of Sn on a site of Al in crystals with a gap, at the charge -1", "what_changes": "the host", "about": "These values are gathered from the members' own records, and the series may have further members that aren't given here. A pair of members is compared in the methods that have both. The methods disagree on it if two put it in opposite orders, each by more than any stated margin, and it's otherwise too close to tell if one is within that margin. Signs are counted likewise. A percentage is null where the mean size is within the margin. Agreement between methods doesn't show that they're right.", "quantities": [{"quantity": "the relaxation volume with the Fermi level tied to the valence band's edge, in Å³", "methods_and_checks": ["Plane-wave PAW DFT, from supercells' stresses, with each method on its own lattice. Against measurements, and as a share of their mean size, HSE06 missed the volumes of 12 dopants in Si, Ge, GaAs and diamond by 20% on average, the pressure shifts of 16 levels in Si, Ge, GaAs and InP by 19%, and the traceless dipoles of 6 defects in Si and diamond by 26%, with every clear sign right. Most of those levels' shifts are largely the band's own. No other host was checked, and so no oxide or nitride."], "members": [{"member": "rhombohedral LaAlO3", "HSE06": 24.0, "DD-r²SCAN": 22.8, "r²SCAN": 23.2}, {"member": "wurtzite AlN", "HSE06": 14.2, "DD-r²SCAN": 14.2, "r²SCAN": 14.4}, {"member": "α-Al2O3", "HSE06": 16.9, "DD-r²SCAN": 16.5, "r²SCAN": 17.0}], "agreement": {"margin": 0.7, "all methods": {"on_each_member's_sign": {"agree": 3, "disagree": 0}, "on_each_pair's_order": {"agree": 3, "disagree": 0}}, "DD-r²SCAN against HSE06": {"on_each_member's_sign": {"agree": 3, "disagree": 0}, "on_each_pair's_order": {"agree": 3, "disagree": 0}, "mean_difference": -0.533, "mean_absolute_difference_as_percent_of_the_mean_size": 2.9, "mean_absolute_difference_in_changes_between_members_as_percent_of_their_mean_size": 12.2}, "r²SCAN against HSE06": {"on_each_member's_sign": {"agree": 3, "disagree": 0}, "on_each_pair's_order": {"agree": 3, "disagree": 0}, "mean_difference": -0.167, "mean_absolute_difference_as_percent_of_the_mean_size": 2.0, "mean_absolute_difference_in_changes_between_members_as_percent_of_their_mean_size": 10.2}}}]}